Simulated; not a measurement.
{"material": "amorphous Ge₁₆Ga₁₀Te₇₄", "family": "chalcogenide glasses", "design": {"Ge": 16, "As": 0, "Sb": 0, "Si": 0, "Ga": 10, "chalcogens": {"Te": 100}}, "nominal_atomic_percent": {"Ge": 16, "Ga": 10, "Te": 74.0}, "method": "One small cell of this glass, which a learned potential quenched from the melt. r²SCAN-D3 in the DFT code relaxed the atoms without spin, in a cell whose volume the potential had set, and HSE06 was run on the result. A gap lies between a cell's highest filled and lowest empty levels at Γ. The gap without tail states leaves about four orbitals per hundred atoms out of each band. The formation energy is from the elements' crystals, with no correction. The quench is many orders of magnitude faster than any real melt's, and the glass has no hydrogen or pores, so a deposited film may be denser or lighter. This composition may crystallise or unmix when it is really melted. In tests r²SCAN-D3 lowered the potential's resting cells by 20 to 75 meV/atom, so the potential's structures are approximate.", "check_against_measurements": "None of these values has been checked against measurements.", "atoms_in_the_cell": {"Ga": 8, "Ge": 13, "Te": 60}, "shows_crystalline_order": false, "formation_energy_ev_per_atom": -0.018, "r2scan_gap_ev": 0.152, "r2scan_gap_without_tail_states_ev": 0.974, "hse06_gap_ev": 0.295, "hse06_gap_without_tail_states_ev": 1.284, "relaxation": {"converged": true, "steps": 17, "energy_change_ev": -3.403, "largest_force_left_ev_per_angstrom": 0.057}, "structure_from_the_learned_potential": {"cubic_cell_side_angstrom": 14.164, "positions_angstrom": {"Ga": [[9.415, 7.853, 13.316], [13.88, 11.601, 9.844], [13.97, 13.418, 3.777], [1.903, 8.194, 0.752], [10.853, 6.361, 9.806], [0.714, 6.625, 3.936], [7.073, 5.951, 11.196], [3.356, 5.795, 13.088]], "Ge": [[6.154, 1.667, 3.561], [13.861, 1.228, 12.064], [8.697, 2.029, 3.801], [6.882, 12.425, 9.13], [4.36, 4.922, 2.607], [6.82, 12.183, 5.186], [4.395, 2.05, 10.786], [4.332, 4.23, 6.41], [0.664, 10.287, 5.974], [1.219, 11.772, 13.469], [0.198, 13.97, 14.057], [5.792, 0.981, 7.288], [11.235, 5.074, 4.09]], "Te": [[10.451, 2.582, 9.793], [1.088, 0.798, 2.098], [0.176, 3.818, 12.058], [12.184, 3.626, 2.11], [8.608, 10.365, 4.616], [0.506, 2.427, 6.219], [12.065, 0.684, 4.973], [6.306, 3.372, 8.094], [11.837, 13.423, 0.352], [8.1, 13.752, 7.043], [4.751, 10.997, 6.344], [2.159, 10.667, 1.449], [6.371, 5.096, 4.347], [5.997, 13.269, 2.927], [7.203, 14.024, 13.132], [8.41, 5.942, 8.957], [13.438, 10.557, 12.223], [11.538, 6.807, 12.265], [11.6, 12.274, 8.74], [4.127, 1.363, 5.298], [10.149, 7.292, 3.228], [11.589, 8.242, 8.098], [12.599, 11.411, 2.736], [3.684, 9.146, 11.294], [6.217, 9.992, 8.45], [13.9, 7.04, 1.571], [9.661, 3.647, 5.637], [12.478, 4.328, 9.182], [1.546, 7.656, 12.273], [10.176, 10.116, 0.237], [2.108, 3.672, 14.029], [12.335, 10.071, 5.219], [5.154, 2.754, 1.377], [2.207, 8.656, 4.62], [0.927, 14.066, 10.013], [7.272, 8.396, 11.966], [4.408, 7.101, 1.006], [3.989, 6.807, 7.413], [3.405, 0.677, 12.925], [1.146, 9.848, 8.505], [13.287, 0.675, 7.939], [2.177, 3.388, 8.283], [11.267, 0.94, 12.035], [4.55, 5.251, 10.849], [13.062, 5.984, 5.71], [7.949, 4.184, 12.885], [8.352, 12.246, 11.301], [3.403, 11.986, 12.023], [9.711, 2.636, 1.448], [10.086, 10.069, 9.582], [4.561, 13.807, 9.195], [7.17, 1.916, 11.199], [8.743, 6.175, 1.097], [9.813, 13.797, 3.758], [1.625, 12.638, 5.467], [1.374, 6.054, 8.447], [6.807, 9.307, 2.784], [7.642, 11.047, 0.669], [2.179, 4.414, 3.975], [5.979, 7.626, 5.389]]}}, "structure_relaxed_by_dft": {"cubic_cell_side_angstrom": 14.164, "positions_angstrom": {"Ga": [[9.201, 8.08, 13.34], [13.649, 11.64, 9.952], [13.929, 13.526, 3.598], [1.674, 8.168, 0.742], [10.52, 6.089, 9.655], [0.86, 6.565, 4.036], [7.129, 5.945, 11.124], [3.153, 5.725, 13.132]], "Ge": [[6.507, 1.765, 3.725], [13.656, 1.17, 12.077], [8.885, 2.323, 4.057], [6.75, 12.389, 9.162], [4.51, 4.95, 2.728], [7.034, 12.115, 5.132], [4.412, 2.465, 10.546], [4.399, 4.124, 6.508], [0.508, 10.338, 6.099], [1.025, 11.715, 13.424], [0.179, 13.999, 14.092], [5.894, 1.02, 7.569], [11.327, 5.157, 4.005]], "Te": [[10.676, 1.622, 9.379], [1.517, 0.526, 2.02], [13.978, 3.786, 11.774], [11.849, 3.509, 1.996], [8.592, 10.077, 4.518], [1.602, 0.97, 6.502], [12.463, 1.237, 4.877], [6.84, 3.407, 8.121], [11.894, 13.956, 0.743], [8.083, 13.647, 7.088], [4.887, 11.066, 6.233], [1.867, 10.629, 1.467], [6.465, 5.336, 4.433], [6.85, 13.467, 2.867], [6.778, 14.043, 12.987], [8.056, 6.221, 8.675], [13.213, 10.484, 12.275], [10.907, 6.414, 12.269], [11.351, 12.038, 8.766], [4.489, 1.4, 5.352], [10.554, 7.405, 2.799], [11.692, 7.915, 8.177], [12.291, 11.612, 2.9], [3.917, 9.044, 12.005], [6.501, 10.004, 8.182], [14.128, 6.497, 1.596], [9.712, 4.078, 5.753], [12.095, 3.983, 9.235], [1.449, 7.616, 12.274], [9.915, 10.459, 14.163], [1.822, 3.597, 13.973], [12.199, 10.203, 5.358], [5.592, 2.848, 1.519], [2.096, 8.772, 4.725], [0.728, 14.052, 10.13], [7.129, 8.446, 11.811], [4.333, 6.985, 1.002], [4.321, 6.813, 7.884], [3.364, 1.517, 12.909], [1.185, 10.107, 8.588], [13.268, 0.647, 7.73], [2.206, 3.455, 8.194], [11.09, 0.67, 12.185], [4.587, 5.188, 11.038], [13.198, 5.715, 5.685], [8.731, 4.175, 12.197], [8.205, 12.356, 11.326], [3.119, 11.731, 11.811], [9.159, 3.292, 1.608], [10.409, 9.715, 9.894], [4.459, 13.64, 9.207], [7.107, 1.976, 11.125], [8.392, 6.649, 1.331], [10.139, 0.007, 3.977], [1.67, 12.507, 5.122], [1.624, 6.198, 8.042], [6.632, 9.447, 2.721], [7.259, 10.929, 0.428], [2.387, 4.366, 4.111], [5.311, 7.634, 5.389]]}}, "run_times": ["a learned potential's quench at 0.5 K/ps in LAMMPS, 4 melts to a run, 4 runs (400 atoms): 4,257 to 4,960 s each on 4 vCPUs (AMD EPYC, Intel Xeon).", "a learned potential's quench of 6 small cells in LAMMPS (81 atoms): 160 s on 4 vCPUs (Intel Xeon).", "r²SCAN-D3 relaxation, 6 runs (80 to 81 atoms): 181 to 369 s each on 16 vCPUs (AMD EPYC, Intel Xeon).", "r²SCAN-D3 single point, 6 runs (80 to 81 atoms): 10 to 20 s each on 16 vCPUs (AMD EPYC, Intel Xeon).", "HSE06 single point, 6 runs (80 to 81 atoms): 30 to 49 s each on 16 vCPUs (AMD EPYC, Intel Xeon)."]}